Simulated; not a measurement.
{"formula": "Mo13Mn3", "space_group": "Amm2", "property": "magnetic ground state among collinear orders", "method": {"name": "r²SCAN", "program": "dft", "known_error": "On metals of V to Ni other than oxides and halides in our tests, it told rightly whether a magnet has a net moment or is an antiferromagnet in 82 of 96, made strong magnets' net moments 14% too large on average, and gave moments to 13 of 22 that have no magnetic order. Its competing phases and elements may have used any of our builds. Put on one zero, their energies agreed within 0.13 meV per atom in nine of ten, but about one magnetic run in fifty ended in another state."}, "notes": ["The moments are spins alone, and a site's is that within a sphere whose radius is about 0.4 of its atom's shortest bond.", "A label such as Mo1 counts that element's sites, in the structure's order.", "The polarisation is averaged over about 0.1 eV.", "Moments that are too large can reverse the polarisation's sign, as they do in iron.", "In our tests r²SCAN made most magnetic metals' net moments too large, a few by over half. A weak moment can be several times too large, and even a large one may not be real."], "caution": "Some of these results are doubtful; see the notes after them.", "structure": {"cell": {"a": 6.292, "b": 8.844, "c": 8.8}, "sites": [["Mo", "2a", 0, 0, 0], ["Mo", "2a", 0, 0, 0.4955], ["Mo", "2b", 0.5, 0, 0.4982], ["Mo", "4c", 0.2498, 0, 0.2489], ["Mo", "4d", 0, 0.2501, 0.2477], ["Mo", "4e", 0.5, 0.2468, 0.2476], ["Mo", "8f", 0.2491, 0.2485, 0.4989], ["Mn", "2b", 0.5, 0, -0.0059], ["Mn", "4c", 0.2477, 0, 0.7482]], "relaxed_in": "r²SCAN", "starting_structure": "a guess, made by putting other elements into a known structure and scaling its cell"}, "values": {"magnetic_order": "ferrimagnetic", "kind_of_order_is_decided_in_this_method": true, "net_moment_μB_per_formula_unit": 1.92, "magnetisation_T": 0.091, "site_moments_μB": {"Mo1": -0.41, "Mo2": -0.41, "Mo3": -0.37, "Mo4": 0.29, "Mo5": -0.38, "Mo6": -0.37, "Mo7": 0.28, "Mn1": -3.4, "Mn2": 3.32}, "spin_polarisation_at_fermi_level_percent": 9, "list_of_orders": [{"order": "the ground state's order (spins opposed in all of the Mn1–Mn2 pairs at 2.71 Å, none of the Mn2–Mn2 pairs at 3.11 Å and all of the Mn1–Mn2 pairs at 5.18 Å)", "energy_meV_per_magnetic_atom": -42}, {"order": "spins opposed in none of the Mn1–Mn2 pairs at 2.71 Å, none of the Mn2–Mn2 pairs at 3.11 Å and 1/3 of the Mn1–Mn2 pairs at 5.18 Å", "energy_meV_per_magnetic_atom": -8.6}, {"order": "spins opposed in none of the Mn1–Mn2 pairs at 2.71 Å, all of the Mn2–Mn2 pairs at 3.11 Å and all of the Mn1–Mn2 pairs at 5.18 Å", "energy_meV_per_magnetic_atom": -3.0}, {"order": "parallel spins", "energy_meV_per_magnetic_atom": 0}]}, "ground_state": {"method": "r²SCAN", "program": "dft", "energy_above_hull_meV_per_atom": 72}, "notes_on_the_results": {"notes": ["By their coarse meshes of k-points, the list's energies can be several meV off.", "Spins are opposed in all of the Mn1–Mn2 pairs at 2.68 Å and in none of the Mn2–Mn2 pairs at 3.12 Å.", "This is the lowest state found from 14 collinear starts. The list's distances and energies, per Mn, are from rougher runs with fewer k-points, on the structure relaxed from parallel spins. With the two compared states relaxed and with the full k-points, this state lies 54 meV per Mn below parallel spins. The list leaves out further states, from +8.7 up."]}}